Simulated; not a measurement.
{"formula": "Gd3Mg2Au3Al", "space_group": "Amm2", "property": "Bader charges", "method": {"name": "r²SCAN, with Bader's analysis of the density", "program": "our DFT code", "known_error": "In our tests on over 100 crystals, our DFT code's and VASP's mean charges of an element differed by 0.01 e in the median, and by about 0.3 e at most, in perchlorates, where our DFT code's match a calculation with all the electrons."}, "notes": ["Sites are numbered by element in the order of the structure's list, and are given only where an element's atoms differ by 0.05 e or more.", "A Bader charge is not an oxidation state: in a salt it's usually smaller, and in an alloy it also counts how the atoms share the space.", "Our own script averages the atoms' charges, and gives any maximum of the density on a bond between two like atoms of a non-metal or metalloid to those atoms.", "Electrons between the atoms, as in an electride, count as an atom's unless the density has a maximum there.", "The values leave out spin–orbit coupling.", "The remaining notes are on the crystal's structure and ground state.", "r²SCAN can choose the wrong magnetic order in a metal."], "structure": {"cell": {"a": 4.104, "b": 13.126, "c": 7.503}, "sites": [["Gd", "2a", 0, 0, 0], ["Gd", "4d", 0, 0.2058, 0.3716], ["Mg", "4e", 0.5, 0.1201, 0.6985], ["Au", "2a", 0, 0, 0.5637], ["Au", "4e", 0.5, 0.1649, 0.0829], ["Al", "2b", 0.5, 0, 0.3337]], "relaxed_in": "r²SCAN", "starting_structure": "a guess, made by putting other elements into another crystal's structure, and relaxing or resizing it with learned potentials"}, "values": {"mean_charges_e": {"Gd": 1.5, "Mg": 1.4, "Au": -2.67, "Al": 0.72}, "charges_of_unlike_sites_e": {"Au1": -3.12, "Au2": -2.45}, "mean_basin_volumes_Å3": {"Gd": 19.2, "Mg": 7.9, "Au": 37.8, "Al": 15.6}}, "ground_state": {"method": "r²SCAN", "program": "our DFT code", "energy_above_hull_meV_per_atom": 0, "magnetic_order": "antiferromagnetic"}, "run_times": {"this_property": ["Our DFT code, r²SCAN single point with Bader charges (18 atoms, 240 k-points, spin-polarised): 58 s on 16 vCPUs (AMD EPYC)."]}}